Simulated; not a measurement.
{"formula": "CaPdAs2", "space_group": "Cmcm", "property": "Bader charges", "method": {"name": "r²SCAN, with Bader's analysis of the density", "program": "our DFT code", "known_error": "In our tests on over 100 crystals, our DFT code's and VASP's mean charges of an element differed by 0.01 e in the median, and by about 0.3 e at most, in perchlorates, where our DFT code's match a calculation with all the electrons."}, "notes": ["Sites are numbered by element in the order of the structure's list, and are given only where an element's atoms differ by 0.05 e or more.", "A Bader charge is not an oxidation state: in a salt it's usually smaller, and in an alloy it also counts how the atoms share the space.", "Our own script averages the atoms' charges, and gives any maximum of the density on a bond between two like atoms of a non-metal or metalloid to those atoms.", "Electrons between the atoms, as in an electride, count as an atom's unless the density has a maximum there."], "structure": {"cell": {"a": 4.282, "b": 16.763, "c": 4.647}, "sites": [["Ca", "4c", 0, 0.1053, 0.25], ["Pd", "4c", 0, 0.3214, 0.25], ["As", "4c", 0, 0.4681, 0.25], ["As", "4c", 0, 0.7429, 0.25]], "relaxed_in": "r²SCAN", "starting_structure": "a guess, made by putting other elements into another crystal's structure, and relaxing or resizing it with learned potentials"}, "values": {"mean_charges_e": {"Ca": 1.46, "Pd": -0.44, "As": -0.51}, "charges_of_unlike_sites_e": {"As1": -0.72, "As2": -0.3}, "mean_basin_volumes_Å3": {"Ca": 14.5, "Pd": 20.3, "As": 24.3}}, "ground_state": {"method": "r²SCAN", "program": "our DFT code", "energy_above_hull_meV_per_atom": 70, "magnetic_order": "none"}, "run_times": {"this_property": ["Our DFT code, r²SCAN single point with Bader charges (8 atoms, 540 k-points): 32 s on 4 vCPUs (AMD EPYC)."]}}